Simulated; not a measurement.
{"formula": "GaIrCl6", "space_group": "C2", "property": "orbital make-up of the electronic states", "method": {"name": "r²SCAN+rVV10, with Löwdin's projections of the states", "program": "our DFT code", "known_error": "In our tests on 61 crystals, our DFT code and VASP agreed within 0.05 eV on a centre and 1 point on a share nine times in ten, but another choice of orbitals often changes a share by 10 to 60% of itself, and typically moves a centre by 0.1 eV, or by 0.3 for an early metal's d and 0.7 for a metal's p."}, "notes": ["Our DFT code projects the states on free atoms' orbitals, made orthogonal by Löwdin's method, and our own script averages over energy, so counts and shares are approximate.", "A shell's centre is the mean energy of the middle 80% of its filled states, over all its element's atoms, and its marks are the means around their 10% and 90% points. Its count includes its share of the bonds, so a formally empty shell has one too.", "Energies are from the valence-band top, and states are counted down to −12 eV, or −17 for Ga 4s, Ga 4p and Cl 3p. A shell may have gaps between its marks, so its centre is a mean and needn't be a level. Weight in a distant band can pull a mark far out, and the centre too.", "The shares of the highest filled and the lowest empty state are means over any states that are degenerate with them. Those within 0.3 eV can differ, since a flatter band nearby can outweigh that state.", "The rest of the states lies in shells that aren't named, such as most elements' outer s, or in no orbital, as between the atoms. Most metals' empty p shells aren't projected on, so their neighbours' counts and shares take in part of that weight.", "These states are calculated without spin–orbit coupling, which would split Ir 5d.", "The remaining notes are on the crystal's structure and ground state.", "In our tests on compounds of Rh, Ir, Pd, Pt or Au with oxygen or a halogen, the gap in r²SCAN+rVV10 was typically 30 to 50% narrower than HSE06's, which may itself be too wide."], "structure": {"cell": {"a": 6.027, "b": 10.428, "c": 6.04, "beta": 108.7}, "sites": [["Ga", "2a", 0, 0, 0], ["Ir", "2a", 0, 0.3333, 0], ["Cl", "4c", 0.2211, 0.1689, 0.2328], ["Cl", "4c", 0.2464, 0.4897, 0.2308], ["Cl", "4c", 0.2467, 0.3416, 0.7695]], "relaxed_in": "r²SCAN+rVV10", "starting_structure": "a guess, made by putting other elements into another crystal's structure, and relaxing or resizing it with learned potentials"}, "values": {"filled_shells": {"Ga 4s": {"electrons_per_atom": 0.9, "centre_eV": -8.19, "lower_mark_eV": -16.4, "upper_mark_eV": -2.8}, "Ga 4p": {"electrons_per_atom": 1.5, "centre_eV": null, "lower_mark_eV": null, "upper_mark_eV": -2.9}, "Ir 5d": {"electrons_per_atom": 7.4, "centre_eV": -2.33, "lower_mark_eV": -5.4, "upper_mark_eV": -0.2}, "Cl 3p": {"electrons_per_atom": 5.3, "centre_eV": -3.33, "lower_mark_eV": -5.7, "upper_mark_eV": -1.4}}, "shares_within_0.3_eV_of_the_valence_band_top_percent": {"Ir 5d": 59, "Cl 3p": 39, "Ga 4p": 1, "the rest": 1}, "shares_within_0.3_eV_of_the_conduction_band_bottom_percent": {"Ir 5d": 51, "Cl 3p": 40, "Ga 4p": 1, "Ga 4s": 1, "the rest": 7}, "shares_of_the_highest_filled_state_percent": {"Ir 5d": 56, "Cl 3p": 42, "Ga 4p": 1, "the rest": 1}, "shares_of_the_lowest_empty_state_percent": {"Ir 5d": 51, "Cl 3p": 39, "Ga 4p": 1, "Ga 4s": 1, "the rest": 8}}, "ground_state": {"method": "r²SCAN+rVV10", "program": "our DFT code", "energy_above_hull_meV_per_atom": 0, "magnetic_order": "none"}, "notes_on_the_results": {"notes": ["Part of Ga 4p lies far down, among the s bands, which pull its lower mark down to −15.9 eV, and can pull its centre too, which comes out at −9.28 eV, so neither is given as a value."]}, "run_times": {"this_property": ["Our DFT code, r²SCAN+rVV10 single point with density of states (8 atoms, 5×5×5 k-mesh, 1,210-point k-mesh for the density of states): 21 s on 16 vCPUs (AMD EPYC)."]}}